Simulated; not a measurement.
{"formula": "CaY3Ni14", "space_group": "R3m", "property": "Bader charges", "method": {"name": "r²SCAN, with Bader's analysis of the density", "program": "our DFT code", "known_error": "In our tests on over 100 crystals, our DFT code's and VASP's mean charges of an element differed by 0.01 e in the median, and by about 0.3 e at most, in perchlorates, where our DFT code's match a calculation with all the electrons."}, "notes": ["Sites are numbered by element in the order of the structure's list, and are given only where an element's atoms differ by 0.05 e or more.", "A Bader charge is not an oxidation state: in a salt it's usually smaller, and in an alloy it also counts how the atoms share the space.", "Our own script averages the atoms' charges, and gives any maximum of the density on a bond between two like atoms of a non-metal or metalloid to those atoms.", "Electrons between the atoms, as in an electride, count as an atom's unless the density has a maximum there."], "caution": "The crystal's structure or ground state is in some doubt; see the notes after the results.", "structure": {"cell": {"a": 4.894, "c": 35.923}, "sites": [["Ca", "3a", 0, 0, -0.0001], ["Y", "3a", 0, 0, 0.0957], ["Y", "3a", 0, 0, 0.198], ["Y", "3a", 0, 0, 0.2955], ["Ni", "3a", 0, 0, 0.4257], ["Ni", "3a", 0, 0, 0.5352], ["Ni", "3a", 0, 0, 0.6474], ["Ni", "3a", 0, 0, 0.7594], ["Ni", "3a", 0, 0, 0.8689], ["Ni", "9b", 0.1667, 0.8333, 0.3719], ["Ni", "9b", 0.1667, 0.8333, 0.4806], ["Ni", "9b", 0.1665, 0.8335, 0.5895]], "relaxed_in": "r²SCAN", "starting_structure": "a guess, made by putting other elements into another crystal's structure, and relaxing or resizing it with learned potentials"}, "values": {"mean_charges_e": {"Ca": 1.23, "Y": 1.66, "Ni": -0.44}, "charges_of_unlike_sites_e": {"Y1": 1.72, "Y2": 1.72, "Y3": 1.55, "Ni1": -0.36, "Ni2": -0.35, "Ni3": -0.65, "Ni4": -0.35, "Ni5": -0.36, "Ni6": -0.49, "Ni7": -0.38, "Ni8": -0.52}, "mean_basin_volumes_Å3": {"Ca": 11.9, "Y": 14.3, "Ni": 13.8}}, "ground_state": {"method": "r²SCAN", "program": "our DFT code", "energy_above_hull_meV_per_atom": 2, "magnetic_order": "ferromagnetic", "kind_of_order_is_decided_in_this_method": false}, "notes_on_the_results": {"notes": ["The remaining notes are on the crystal's structure and ground state.", "The magnetic order is undecided, since the lowest states are too close to rank with confidence. DFT often gives a metal weak moments that the real one lacks, so this one's may not be real."]}, "run_times": {"this_property": ["Our DFT code, r²SCAN single point with Bader charges (18 atoms, 400 k-points, spin-polarised): 86 s on 16 vCPUs (AMD EPYC)."]}}